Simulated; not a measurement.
{"formula": "La2MnN3", "space_group": "Immm", "property": "altermagnetism and spin splitting", "method": {"name": "r²SCAN", "program": "dft", "known_error": "Its classing of a given order agreed with a second analysis for all 137 antiferromagnets in our tests, so it is as sure as the calculated order and structure."}, "notes": ["The remaining notes are on the crystal's structure and ground state.", "r²SCAN can choose the wrong magnetic order, or give one to a crystal that really has none."], "caution": "The crystal's structure or ground state is in some doubt; see the notes after the results.", "values": {"is_altermagnet": false, "largest_spin_moment_within_a_sphere_μB": 2.94}, "structure": {"cell": {"a": 3.624, "b": 3.911, "c": 12.909}, "sites": [["La", "4i", 0, 0, 0.3507], ["Mn", "2a", 0, 0, 0], ["N", "2d", 0.5, 0, 0.5], ["N", "4i", 0, 0, 0.1571]], "relaxed_in": "r²SCAN", "starting_structure": "a guess, made by putting other elements into another crystal's structure, and relaxing or resizing it with learned potentials"}, "ground_state": {"method": "r²SCAN", "program": "dft", "energy_above_hull_meV_per_atom": 0, "magnetic_order": "antiferromagnetic"}, "notes_on_the_results": {"notes": ["In the calculated order, spins are opposed in all of the Mn–Mn pairs at 3.62 Å and in all at 3.91 Å. The real crystal's pattern can be another.", "It isn't an altermagnet, since a translation takes one spin's atoms to the other's, which makes the two spins' bands the same at every k-point. None of the orders that were searched is one.", "The remaining notes are on the crystal's structure and ground state.", "Learned potentials relaxed some other structures of this formula and put them higher, and DFT didn't calculate them, so one may still be lower.", "Calculated moments can open a gap as narrow as this crystal's in one that is really a metal, as r²SCAN's do in TaSe₂, though a real gap may also be wider."]}}